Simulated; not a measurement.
{"series": "Adsorption of compounds of Ru on bare NiSi(010), in the setting Pnma, whose b is the shortest axis", "what_changes": "the ligands", "about": "These values are gathered from the members' own records, and the series may have further members that aren't given here. A pair of members is compared in the methods that have both. The methods disagree on it if two put it in opposite orders, each by more than any stated margin, and it's otherwise too close to tell if one is within that margin. Signs are counted likewise. A percentage is null where the mean size is within the margin. Agreement between methods doesn't show that they're right.", "quantities": [{"quantity": "adsorption energy, in eV", "methods_and_checks": ["Plane-wave PAW DFT, with one adsorbate in a periodic slab's cell. A learned potential proposed the poses, r²SCAN+rVV10 relaxed the best, and the other functionals took its lowest structure, which they relaxed again on metals and left as it was elsewhere, so another form may be lower in them. Each value is for the lowest structure found in which the adsorbate stays whole, counted from the clean slab and the free adsorbate, and is negative for binding. A member that reacted in every start, or in effect in its lowest structure, is missing. Reactions weren't searched for and no barrier was calculated, so a member with no remark on a lower product may be only metastable too. Members can also differ in their cell, as each one's coverage shows, and unlike surfaces in their slab's thickness and in how fully they're ended."], "members": [{"member": "RuO4", "note": "0.9 per nm²; O bonded to the surface's Si at 1.60 Å, with 2 Ru–O bonds much stretched; counted from a metastable form of the clean slab; the search also met a lower product of a reaction, at -8.22 eV in r²SCAN+rVV10; its class is unchecked against measurements; its own record has a doubt", "r²SCAN+rVV10": -7.81, "rev-vdW-DF2": -6.82, "vdW-DF2": -5.91}, {"member": "RuCp2", "note": "0.9 per nm²; Ru bonded to the surface's Si at 2.34 Å, with 4 Ru–C bonds much stretched; counted from a metastable form of the clean slab; its class is unchecked against measurements; its own record has a doubt", "r²SCAN+rVV10": -2.29, "rev-vdW-DF2": -1.95, "vdW-DF2": -1.07}, {"member": "Ru(EtCp)2", "note": "0.4 per nm²; Ru bonded to the surface's Si at 2.34 Å, with 4 Ru–C bonds much stretched; counted from a metastable form of the clean slab; its class is unchecked against measurements; its own record has a doubt", "r²SCAN+rVV10": -2.68, "rev-vdW-DF2": -2.33}], "agreement": {"margin": 0.05, "all methods": {"on_each_member's_sign": {"agree": 3, "disagree": 0}, "on_each_pair's_order": {"agree": 3, "disagree": 0}}, "rev-vdW-DF2 against r²SCAN+rVV10": {"on_each_member's_sign": {"agree": 3, "disagree": 0}, "on_each_pair's_order": {"agree": 3, "disagree": 0}, "mean_difference": 0.56, "mean_absolute_difference_as_percent_of_the_mean_size": 13.1, "mean_absolute_difference_in_changes_between_members_as_percent_of_their_mean_size": 11.8}, "vdW-DF2 against r²SCAN+rVV10": {"on_each_member's_sign": {"agree": 2, "disagree": 0}, "on_each_pair's_order": {"agree": 1, "disagree": 0}, "mean_difference": 1.56, "mean_absolute_difference_as_percent_of_the_mean_size": 30.9, "mean_absolute_difference_in_changes_between_members_as_percent_of_their_mean_size": 12.3}}}]}